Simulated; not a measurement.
{"series": "Adsorption of SiH2(NHtBu)2 on Si(111)", "what_changes": "how the surface is ended", "about": "These values are gathered from the members' own records, and the series may have further members that aren't given here. A pair of members is compared in the methods that have both. The methods disagree on it if two put it in opposite orders, each by more than any stated margin, and it's otherwise too close to tell if one is within that margin. Signs are counted likewise. A percentage is null where the mean size is within the margin. Agreement between methods doesn't show that they're right.", "quantities": [{"quantity": "adsorption energy, in eV", "methods_and_checks": ["Plane-wave PAW DFT, with one adsorbate in a periodic slab's cell. A learned potential proposed the poses, r²SCAN+rVV10 relaxed the best, and the other functionals took its lowest structure, which they relaxed again on metals and left as it was elsewhere, so another form may be lower in them. Each value is for the lowest structure found in which the adsorbate stays whole, counted from the clean slab and the free adsorbate, and is negative for binding. A member that reacted in every start, or in effect in its lowest structure, is missing. Reactions weren't searched for and no barrier was calculated, so a member with no remark on a lower product may be only metastable too. Members can also differ in their cell, as each one's coverage shows, and unlike surfaces in their slab's thickness and in how fully they're ended."], "members": [{"member": "Si(111), with one CH₃ on each top Si atom", "note": "0.7 per nm²; no bond to the surface; its class is unchecked against measurements", "r²SCAN+rVV10": -0.5, "rev-vdW-DF2": -0.47, "RPBE-D3": -0.48, "HSE06-D3": -0.53, "ωB97M-V": -0.58}, {"member": "Si(111), with one Cl on each top Si atom", "note": "0.7 per nm²; no bond to the surface; its class is unchecked against measurements", "r²SCAN+rVV10": -0.51, "rev-vdW-DF2": -0.48, "RPBE-D3": -0.48, "HSE06-D3": -0.57, "ωB97M-V": -0.59}, {"member": "Si(111), with one H on each top Si atom", "note": "0.7 per nm²; no bond to the surface; its class is unchecked against measurements", "r²SCAN+rVV10": -0.44, "rev-vdW-DF2": -0.46, "RPBE-D3": -0.43, "HSE06-D3": -0.63, "ωB97M-V": -0.6}], "agreement": {"margin": 0.05, "all methods": {"on_each_member's_sign": {"agree": 3, "disagree": 0}, "on_each_pair's_order": {"agree": 0, "disagree": 2, "too_close_to_tell": 1}}, "rev-vdW-DF2 against r²SCAN+rVV10": {"on_each_member's_sign": {"agree": 3, "disagree": 0}, "on_each_pair's_order": {"agree": 0, "disagree": 0, "too_close_to_tell": 3}, "mean_difference": 0.0133, "mean_absolute_difference_as_percent_of_the_mean_size": 5.5, "mean_absolute_difference_in_changes_between_members_as_percent_of_their_mean_size": null}, "RPBE-D3 against r²SCAN+rVV10": {"on_each_member's_sign": {"agree": 3, "disagree": 0}, "on_each_pair's_order": {"agree": 0, "disagree": 0, "too_close_to_tell": 3}, "mean_difference": 0.02, "mean_absolute_difference_as_percent_of_the_mean_size": 4.1, "mean_absolute_difference_in_changes_between_members_as_percent_of_their_mean_size": null}, "HSE06-D3 against r²SCAN+rVV10": {"on_each_member's_sign": {"agree": 3, "disagree": 0}, "on_each_pair's_order": {"agree": 0, "disagree": 2, "too_close_to_tell": 1}, "mean_difference": -0.0933, "mean_absolute_difference_as_percent_of_the_mean_size": 19.3, "mean_absolute_difference_in_changes_between_members_as_percent_of_their_mean_size": null}, "ωB97M-V against r²SCAN+rVV10": {"on_each_member's_sign": {"agree": 3, "disagree": 0}, "on_each_pair's_order": {"agree": 0, "disagree": 0, "too_close_to_tell": 3}, "mean_difference": -0.107, "mean_absolute_difference_as_percent_of_the_mean_size": 22.1, "mean_absolute_difference_in_changes_between_members_as_percent_of_their_mean_size": null}}}]}